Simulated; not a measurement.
{"property": "segregation of a dopant, solute or vacancy to a planar fault", "host": "InP", "host_structure": "zinc-blende", "fault": "coherent twin boundary on (1 1 1)", "guest": "Sb on a site of P, neutral", "series": ["Guests on sites of P at the coherent twin boundary on (1 1 1) in zinc-blende InP"], "definition": "A segregation energy is that of the cell with the guest at a site, less that with it at the reference, 8.2 Å from the fault's middle. A negative one means that the fault binds the guest. The twin is a rotated one, which keeps the crystal's polarity. The record is for this charge alone, which needn't be the stable one.", "method": "r²SCAN in VASP 6.6.1, with plane waves and PAW, in a fixed periodic cell of 240 sites, in which the faults lie 17 Å apart and the guest 14.6 Å from its images. The learned potential PET-MAD, which knows no charge, relaxed 20 starts, with the guest or its neighbours pushed off each site. r²SCAN relaxed every atom, from each ideal site, shaken and without symmetry. It took the PAW files P, In and Sb_GW, and our own optimiser moved the atoms. Any Bader charges are critic2's, on VASP's grid, and any moments are within the PAW spheres. The plane waves had a cutoff of 350 eV, with Gaussian smearing of 0.01 eV, and energies are taken to zero width. The k-mesh was 2×2×1, shifted off Γ. Each final structure was run with and without spin, unless it had closed shells and a gap of over 0.4 eV, and the lower state kept. HSE06 and PBEsol repeated the main sites as single points on r²SCAN's structures, at 350 and 350 eV. The structures were scaled by 0.998 for PBEsol, which brings the pure host to that functional's own volume. HSE06 began from r²SCAN's spin, at the one k-point (¼, ¼, ¼) and with a coarser grid for the orbitals, and its energies add r²SCAN's change from those to its own mesh and grid. There is no spin–orbit coupling, and no vibration or temperature. Neighbours are listed out to 3.14 Å, or to 1.22 times the nearest one's distance if that is more. The clean fault's and the perfect crystal's values are from smaller cells, with their own meshes and cutoffs.", "known_errors": "No segregation energy has been checked against a measurement. Wider or longer cells moved ten guests' energies by 0.003 eV (3%) on average, and at most by 0.019. A search with about three times the starts, and harder shakes, changed one of 32 cases drawn at random by over 0.01 eV: an interstitial H, by 0.08. None of those guests had a lone pair. Any checks and tests that are quoted were made in another program, our DFT code, on like cells. On 33 cases in semiconductors, the two programs' segregation energies differed on average by 0.005 eV (2%) in r²SCAN and 0.004 (2%) in HSE06, and at most by 0.04 of 1.5 eV.", "segregation_energy_on_the_site_nearest_the_fault's_middle_eV": {"r2SCAN": -0.004, "HSE06": -0.002, "PBEsol": -0.003}, "agreement": "Every method is within 0.01 of zero.", "sites": [{"height_ang": 1.29, "segregation_energy_eV": {"r2SCAN": -0.004, "HSE06": -0.002, "PBEsol": -0.003}, "r2SCAN": {"without_the_guest": {"stacking": "hexagonal", "neighbours_ang": "3 In at 2.574, 1 In at 2.582"}, "neighbours_ang": "3 In at 2.760, 1 In at 2.770", "move_off_the_site_ang": 0.01, "bader_charge_e": -0.5, "gap_on_a_mesh_that_misses_the_band_edges_eV": 1.71}}, {"height_ang": -2.15, "segregation_energy_eV": {"r2SCAN": -0.001, "HSE06": -0.001, "PBEsol": -0.002}, "r2SCAN": {"without_the_guest": {"stacking": "cubic", "neighbours_ang": "4 In at 2.576"}, "neighbours_ang": "4 In at 2.762", "move_off_the_site_ang": 0.02, "bader_charge_e": -0.5, "gap_on_a_mesh_that_misses_the_band_edges_eV": 1.71}}, {"height_ang": 4.72, "segregation_energy_eV": {"r2SCAN": -0.001}, "r2SCAN": {"without_the_guest": {"stacking": "cubic", "neighbours_ang": "4 In at 2.575"}, "neighbours_ang": "4 In at 2.760", "move_off_the_site_ang": 0.01, "bader_charge_e": -0.5, "gap_on_a_mesh_that_misses_the_band_edges_eV": 1.72}}, {"height_ang": -5.59, "segregation_energy_eV": {"r2SCAN": 0.0}, "r2SCAN": {"without_the_guest": {"stacking": "cubic", "neighbours_ang": "4 In at 2.575"}, "neighbours_ang": "4 In at 2.760", "move_off_the_site_ang": 0.01, "bader_charge_e": -0.5, "gap_on_a_mesh_that_misses_the_band_edges_eV": 1.72}}, {"height_ang": 8.15, "role": "the reference", "stands_at_eV": 0.0, "r2SCAN": {"without_the_guest": {"stacking": "cubic", "neighbours_ang": "4 In at 2.575"}, "neighbours_ang": "4 In at 2.760", "move_off_the_site_ang": 0.0, "bader_charge_e": -0.5, "gap_on_a_mesh_that_misses_the_band_edges_eV": 1.72}}], "change_in_the_fault's_energy_for_each_percent_of_those_sites_mJ_per_m2": {"about": "It's an estimate for dilute guests spread at random, with no segregation. One part sums the energies on the 3 atomic planes of P nearest the fault, and is uncertain by about 0.2, from the reference alone. The other is from the fault's own stress, as each per cent changes the lattice by +0.098%, taken as alike along all axes.", "r2SCAN": 0.1, "its_parts": {"from_the_sites": -0.1, "from_the_lattice": 0.2}}, "relaxation_volume_at_the_reference_from_the_cell's_pressure_r2SCAN_ang3": 15.5, "clean_fault_r2SCAN": {"energy_mJ_per_m2": 8.3, "expansion_along_the_normal_ang": 0.007, "volume_for_each_site_ang3": 26.29}, "perfect_crystal_r2SCAN": {"space_group": "F-43m (216)", "unstrained_cell_to_which_the_indices_refer": {"a_ang": 5.946, "b_ang": 5.946, "c_ang": 5.946, "alpha": 90.0, "beta": 90.0, "gamma": 90.0}, "bulk_modulus_at_fixed_shape_and_sites_GPa": 70, "unstrained_gap_on_its_own_denser_mesh_eV": 0.94}, "structures_r2SCAN": {"about": "The atoms are those nearest the guest, in Å from it, with z along the fault's normal.", "cell_ang": [[12.614, -7.283, 0.0], [0.0, 14.566, 0.0], [0.0, 0.0, 34.347]], "at_a_height_of_1.29_ang": ["Sb 0.000 0.000 0.000", "In 2.250 1.300 0.930", "In 0.000 -2.598 0.930", "In -2.251 1.299 0.929", "In 0.000 0.001 -2.770", "P 4.257 0.006 0.002", "P -2.125 -3.689 0.002", "P 2.124 -3.689 0.002", "P 2.133 3.685 0.002", "P -4.258 0.006 0.002", "P -2.133 3.685 0.002", "P 0.000 -2.460 3.490", "P 2.131 1.231 3.490", "P -2.131 1.232 3.489", "P 0.000 -2.459 -3.497", "P -2.131 1.230 -3.497", "P 2.130 1.230 -3.497"], "at_the_reference": ["Sb 0.000 0.000 0.000", "In 2.250 1.300 0.928", "In -0.001 -2.599 0.928", "In -2.251 1.299 0.928", "In 0.001 0.002 -2.763", "P 4.257 0.001 0.004", "P -2.128 -3.687 0.004", "P 2.127 -3.688 0.004", "P 2.130 3.687 0.004", "P -4.258 0.001 0.004", "P -2.130 3.686 0.004", "P -2.132 -1.229 -3.480", "P 2.132 -1.230 -3.480", "P 0.000 2.464 -3.480", "P 2.131 1.230 3.490", "P 0.000 -2.460 3.490", "P -2.132 1.231 3.490"]}, "run_times": ["r²SCAN relaxation of the perfect crystal, in VASP (2 atoms): 128 s on 16 vCPUs (AMD EPYC).", "r²SCAN relaxation of a fault, with single points of it and of the perfect crystal, in VASP (20 atoms): 197 s on 32 vCPUs (AMD EPYC).", "a search of a guest's sites and forms on the learned potential PET-MAD (240 atoms): 95 s on 16 vCPUs (AMD EPYC).", "r²SCAN runs of the wide cell without a guest, in VASP, 2 runs (240 atoms): 905 to 3,933 s each on 32 vCPUs (AMD EPYC).", "r²SCAN relaxation and single point of a guest at one site, in VASP, 5 runs (240 atoms): 1,878 to 2,259 s each on 32 vCPUs (AMD EPYC).", "HSE06 single points on r²SCAN's structures, in VASP, 3 runs (240 atoms): 6,469 to 7,076 s each on 32 vCPUs (AMD EPYC, Intel Xeon).", "PBEsol search for the perfect crystal's volume, in VASP (2 atoms): 20 s on 16 vCPUs (AMD EPYC).", "PBEsol single points on r²SCAN's structures, in VASP, 3 runs (240 atoms): 314 to 668 s each on 32 vCPUs (AMD EPYC, Intel Xeon)."]}